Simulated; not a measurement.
{"series": "Solutes and the host's own atoms diffusing along the Σ9 (114)[1-10] symmetric tilt boundary of Al (fcc)", "what_changes": "the moving element", "about": "These values are gathered from the members' own records, and the series may have further members that aren't given here. A pair of members is compared in the methods that have both. The methods disagree on it if two put it in opposite orders, each by more than any stated margin, and it's otherwise too close to tell if one is within that margin. Signs are counted likewise. A percentage is null where the mean size is within the margin. Agreement between methods doesn't show that they're right.", "quantities": [{"quantity": "activation energy in the easiest direction, in eV", "methods_and_checks": ["r²SCAN forms and saddles in the DFT code, from a learned potential's search, with the other methods as single points on those structures, scaled to their own lattices. They're at 0 K, with one defect in a small periodic cell. Each activation energy counts from the lowest state in its own cell, so a boundary that binds the mover can have a higher one than the crystal and still carry more. H, B, C, N and O were made to travel only as interstitials. This sort missed its lab check, of activation energies in metals. Differences between guests in one metal were off by 0.41 eV, or 148% of their measured size. Differences between metals' self-diffusion were off by 0.50 eV, or 54% of their measured size. Most guests' measurements are of the triple product, which includes segregation, and were compared with the route's top over the guest in the perfect crystal. The median of three of our higher-energy boundaries stood for a polycrystal. Each was taken in its easiest direction, though a real polycrystal needs the harder ones too."], "members": [{"member": "Al's own atoms", "r²SCAN": 0.61, "PBEsol": 0.55, "RPBE": 0.47}, {"member": "Si", "note": "For Si as an interstitial, or on a site beside an interstitial Al atom, at the boundary: in this narrow cell it can travel through its periodic image, by a closed row of displaced atoms or by leaving a part of itself behind, which is no lone defect's route. Such forms, and the hops whose proposed paths do so, were set aside. For Si as an interstitial, or on a site beside an interstitial Al atom, at the boundary: its highest hop along [1-10] moves 4 atoms at once, by 8.6 Å in all, in a cell only 11.3 Å wide, so its barrier may depend on that width.", "r²SCAN": 0.81, "PBEsol": 0.71, "RPBE": 0.59}, {"member": "Ti", "r²SCAN": 1.78, "PBEsol": 1.7, "RPBE": 1.55}, {"member": "Cu", "note": "For Cu as an interstitial, or on a site beside an interstitial Al atom, at the boundary: in this narrow cell it can travel through its periodic image, by a closed row of displaced atoms or by leaving a part of itself behind, which is no lone defect's route. Such forms, and the hops whose proposed paths do so, were set aside. ", "r²SCAN": 1.02, "PBEsol": 0.93, "RPBE": 0.85}], "agreement": {"margin": 0.05, "all methods": {"on_each_member's_sign": {"agree": 4, "disagree": 0}, "on_each_pair's_order": {"agree": 6, "disagree": 0}}, "PBEsol against r²SCAN": {"on_each_member's_sign": {"agree": 4, "disagree": 0}, "on_each_pair's_order": {"agree": 6, "disagree": 0}, "mean_difference": -0.0825, "mean_absolute_difference_as_percent_of_the_mean_size": 7.8, "mean_absolute_difference_in_changes_between_members_as_percent_of_their_mean_size": 3.5}, "RPBE against r²SCAN": {"on_each_member's_sign": {"agree": 4, "disagree": 0}, "on_each_pair's_order": {"agree": 6, "disagree": 0}, "mean_difference": -0.19, "mean_absolute_difference_as_percent_of_the_mean_size": 18.0, "mean_absolute_difference_in_changes_between_members_as_percent_of_their_mean_size": 8.6}}}, {"quantity": "activation energy in the easiest direction less the perfect crystal's, in eV", "methods_and_checks": ["r²SCAN forms and saddles in the DFT code, from a learned potential's search, with the other methods as single points on those structures, scaled to their own lattices. They're at 0 K, with one defect in a small periodic cell. Each activation energy counts from the lowest state in its own cell, so a boundary that binds the mover can have a higher one than the crystal and still carry more. H, B, C, N and O were made to travel only as interstitials. This sort missed its lab check, of activation energies in metals. Differences between guests in one metal were off by 0.41 eV, or 148% of their measured size. Differences between metals' self-diffusion were off by 0.50 eV, or 54% of their measured size. Most guests' measurements are of the triple product, which includes segregation, and were compared with the route's top over the guest in the perfect crystal. The median of three of our higher-energy boundaries stood for a polycrystal. Each was taken in its easiest direction, though a real polycrystal needs the harder ones too."], "members": [{"member": "Al's own atoms", "r²SCAN": -0.9, "PBEsol": -0.84, "RPBE": -0.77}, {"member": "Si", "note": "For Si as an interstitial, or on a site beside an interstitial Al atom, at the boundary: in this narrow cell it can travel through its periodic image, by a closed row of displaced atoms or by leaving a part of itself behind, which is no lone defect's route. Such forms, and the hops whose proposed paths do so, were set aside. For Si as an interstitial, or on a site beside an interstitial Al atom, at the boundary: its highest hop along [1-10] moves 4 atoms at once, by 8.6 Å in all, in a cell only 11.3 Å wide, so its barrier may depend on that width.", "r²SCAN": -0.54, "PBEsol": -0.57, "RPBE": -0.52}, {"member": "Ti", "r²SCAN": -0.54, "PBEsol": -0.57, "RPBE": -0.51}, {"member": "Cu", "note": "For Cu as an interstitial, or on a site beside an interstitial Al atom, at the boundary: in this narrow cell it can travel through its periodic image, by a closed row of displaced atoms or by leaving a part of itself behind, which is no lone defect's route. Such forms, and the hops whose proposed paths do so, were set aside. ", "r²SCAN": -0.37, "PBEsol": -0.41, "RPBE": -0.29}], "agreement": {"margin": 0.05, "all methods": {"on_each_member's_sign": {"agree": 4, "disagree": 0}, "on_each_pair's_order": {"agree": 5, "disagree": 0, "too_close_to_tell": 1}}, "PBEsol against r²SCAN": {"on_each_member's_sign": {"agree": 4, "disagree": 0}, "on_each_pair's_order": {"agree": 5, "disagree": 0, "too_close_to_tell": 1}, "mean_difference": -0.01, "mean_absolute_difference_as_percent_of_the_mean_size": 6.8, "mean_absolute_difference_in_changes_between_members_as_percent_of_their_mean_size": 18.9}, "RPBE against r²SCAN": {"on_each_member's_sign": {"agree": 4, "disagree": 0}, "on_each_pair's_order": {"agree": 5, "disagree": 0, "too_close_to_tell": 1}, "mean_difference": 0.065, "mean_absolute_difference_as_percent_of_the_mean_size": 11.1, "mean_absolute_difference_in_changes_between_members_as_percent_of_their_mean_size": 23.9}}}, {"quantity": "segregation energy of the lowest state, in eV (negative where it's bound)", "methods_and_checks": [{"for": ["Si", "Cu"], "about": "r²SCAN forms and saddles in the DFT code, from a learned potential's search, with the other methods as single points on those structures, scaled to their own lattices. They're at 0 K, with one defect in a small periodic cell. Each activation energy counts from the lowest state in its own cell, so a boundary that binds the mover can have a higher one than the crystal and still carry more. H, B, C, N and O were made to travel only as interstitials. This sort missed its lab check, of activation energies in metals. Differences between guests in one metal were off by 0.41 eV, or 148% of their measured size. Differences between metals' self-diffusion were off by 0.50 eV, or 54% of their measured size. Most guests' measurements are of the triple product, which includes segregation, and were compared with the route's top over the guest in the perfect crystal. The median of three of our higher-energy boundaries stood for a polycrystal. Each was taken in its easiest direction, though a real polycrystal needs the harder ones too."}, {"for": ["Ti"], "about": "r²SCAN forms and saddles in the DFT code, from a learned potential's search, with the other methods as single points on those structures, scaled to their own lattices. They're at 0 K, with one defect in a small periodic cell. Each activation energy counts from the lowest state in its own cell, so a boundary that binds the mover can have a higher one than the crystal and still carry more. H, B, C, N and O were made to travel only as interstitials. This sort missed its lab check, of activation energies in metals. Differences between guests in one metal were off by 0.41 eV, or 148% of their measured size. Differences between metals' self-diffusion were off by 0.50 eV, or 54% of their measured size. Most guests' measurements are of the triple product, which includes segregation, and were compared with the route's top over the guest in the perfect crystal. The median of three of our higher-energy boundaries stood for a polycrystal. Each was taken in its easiest direction, though a real polycrystal needs the harder ones too. The perfect crystal's energy, from which a segregation energy counts, is corrected to a cell of 256 sites, by r²SCAN's change there, in every method. Ti in Al still feels its images in these cells. "}], "members": [{"member": "Si", "note": "For Si as an interstitial, or on a site beside an interstitial Al atom, at the boundary: in this narrow cell it can travel through its periodic image, by a closed row of displaced atoms or by leaving a part of itself behind, which is no lone defect's route. Such forms, and the hops whose proposed paths do so, were set aside. For Si as an interstitial, or on a site beside an interstitial Al atom, at the boundary: its highest hop along [1-10] moves 4 atoms at once, by 8.6 Å in all, in a cell only 11.3 Å wide, so its barrier may depend on that width.", "r²SCAN": -0.2, "PBEsol": -0.13, "RPBE": -0.13}, {"member": "Ti", "r²SCAN": -0.15, "PBEsol": -0.09, "RPBE": -0.08}, {"member": "Cu", "note": "For Cu as an interstitial, or on a site beside an interstitial Al atom, at the boundary: in this narrow cell it can travel through its periodic image, by a closed row of displaced atoms or by leaving a part of itself behind, which is no lone defect's route. Such forms, and the hops whose proposed paths do so, were set aside. ", "r²SCAN": -0.36, "PBEsol": -0.4, "RPBE": -0.29}], "agreement": {"margin": 0.05, "all methods": {"on_each_member's_sign": {"agree": 3, "disagree": 0}, "on_each_pair's_order": {"agree": 2, "disagree": 0, "too_close_to_tell": 1}}, "PBEsol against r²SCAN": {"on_each_member's_sign": {"agree": 3, "disagree": 0}, "on_each_pair's_order": {"agree": 2, "disagree": 0, "too_close_to_tell": 1}, "mean_difference": 0.03, "mean_absolute_difference_as_percent_of_the_mean_size": 23.9, "mean_absolute_difference_in_changes_between_members_as_percent_of_their_mean_size": 52.4}, "RPBE against r²SCAN": {"on_each_member's_sign": {"agree": 3, "disagree": 0}, "on_each_pair's_order": {"agree": 2, "disagree": 0, "too_close_to_tell": 1}, "mean_difference": 0.07, "mean_absolute_difference_as_percent_of_the_mean_size": 29.6, "mean_absolute_difference_in_changes_between_members_as_percent_of_their_mean_size": 0.0}}}, {"quantity": "activation energy of that mover's dilute flux in the easiest direction less the perfect crystal's, in eV (with the segregation energy counted)", "methods_and_checks": [{"for": ["Si", "Cu"], "about": "r²SCAN forms and saddles in the DFT code, from a learned potential's search, with the other methods as single points on those structures, scaled to their own lattices. They're at 0 K, with one defect in a small periodic cell. Each activation energy counts from the lowest state in its own cell, so a boundary that binds the mover can have a higher one than the crystal and still carry more. H, B, C, N and O were made to travel only as interstitials. This sort missed its lab check, of activation energies in metals. Differences between guests in one metal were off by 0.41 eV, or 148% of their measured size. Differences between metals' self-diffusion were off by 0.50 eV, or 54% of their measured size. Most guests' measurements are of the triple product, which includes segregation, and were compared with the route's top over the guest in the perfect crystal. The median of three of our higher-energy boundaries stood for a polycrystal. Each was taken in its easiest direction, though a real polycrystal needs the harder ones too."}, {"for": ["Ti"], "about": "r²SCAN forms and saddles in the DFT code, from a learned potential's search, with the other methods as single points on those structures, scaled to their own lattices. They're at 0 K, with one defect in a small periodic cell. Each activation energy counts from the lowest state in its own cell, so a boundary that binds the mover can have a higher one than the crystal and still carry more. H, B, C, N and O were made to travel only as interstitials. This sort missed its lab check, of activation energies in metals. Differences between guests in one metal were off by 0.41 eV, or 148% of their measured size. Differences between metals' self-diffusion were off by 0.50 eV, or 54% of their measured size. Most guests' measurements are of the triple product, which includes segregation, and were compared with the route's top over the guest in the perfect crystal. The median of three of our higher-energy boundaries stood for a polycrystal. Each was taken in its easiest direction, though a real polycrystal needs the harder ones too. The perfect crystal's energy, from which a segregation energy counts, is corrected to a cell of 256 sites, by r²SCAN's change there, in every method. Ti in Al still feels its images in these cells. "}], "members": [{"member": "Si", "note": "For Si as an interstitial, or on a site beside an interstitial Al atom, at the boundary: in this narrow cell it can travel through its periodic image, by a closed row of displaced atoms or by leaving a part of itself behind, which is no lone defect's route. Such forms, and the hops whose proposed paths do so, were set aside. For Si as an interstitial, or on a site beside an interstitial Al atom, at the boundary: its highest hop along [1-10] moves 4 atoms at once, by 8.6 Å in all, in a cell only 11.3 Å wide, so its barrier may depend on that width.", "r²SCAN": -0.74, "PBEsol": -0.7, "RPBE": -0.65}, {"member": "Ti", "r²SCAN": -0.69, "PBEsol": -0.66, "RPBE": -0.59}, {"member": "Cu", "note": "For Cu as an interstitial, or on a site beside an interstitial Al atom, at the boundary: in this narrow cell it can travel through its periodic image, by a closed row of displaced atoms or by leaving a part of itself behind, which is no lone defect's route. Such forms, and the hops whose proposed paths do so, were set aside. ", "r²SCAN": -0.73, "PBEsol": -0.81, "RPBE": -0.58}], "agreement": {"margin": 0.05, "all methods": {"on_each_member's_sign": {"agree": 3, "disagree": 0}, "on_each_pair's_order": {"agree": 0, "disagree": 1, "too_close_to_tell": 2}}, "PBEsol against r²SCAN": {"on_each_member's_sign": {"agree": 3, "disagree": 0}, "on_each_pair's_order": {"agree": 0, "disagree": 0, "too_close_to_tell": 3}, "mean_difference": -0.00333, "mean_absolute_difference_as_percent_of_the_mean_size": 6.9, "mean_absolute_difference_in_changes_between_members_as_percent_of_their_mean_size": null}, "RPBE against r²SCAN": {"on_each_member's_sign": {"agree": 3, "disagree": 0}, "on_each_pair's_order": {"agree": 0, "disagree": 0, "too_close_to_tell": 3}, "mean_difference": 0.113, "mean_absolute_difference_as_percent_of_the_mean_size": 15.7, "mean_absolute_difference_in_changes_between_members_as_percent_of_their_mean_size": null}}}]}